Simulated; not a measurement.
{"formula": "Fr3Sb", "space_group": "P6_3/mmc", "property": "Bader charges", "method": {"name": "r²SCAN+rVV10, with Bader's analysis of the density", "program": "our DFT code", "known_error": "In our tests on over 100 crystals, our DFT code's and VASP's mean charges of an element differed by 0.01 e in the median, and by about 0.3 e at most, in perchlorates, where our DFT code's match a calculation with all the electrons."}, "notes": ["A Bader charge is not an oxidation state: in a salt it's usually smaller, and in an alloy it also counts how the atoms share the space.", "Our own script averages the atoms' charges, and gives any maximum of the density on a bond between two like atoms of a non-metal or metalloid to those atoms.", "Electrons between the atoms, as in an electride, count as an atom's unless the density has a maximum there.", "The values leave out spin–orbit coupling.", "The remaining notes are on the crystal's structure and ground state.", "Nearly all the compounds of Fr from which the hull is built are copies of like elements' compounds, so a missing competing phase is likelier than usual."], "caution": "The crystal's structure or ground state is in some doubt; see the notes after the results.", "structure": {"cell": {"a": 6.667, "c": 11.856}, "sites": [["Fr", "2b", 0, 0, 0.25], ["Fr", "4f", "1/3", "2/3", 0.5824], ["Sb", "2c", "1/3", "2/3", 0.25]], "relaxed_in": "r²SCAN+rVV10", "starting_structure": "a guess, made by putting other elements into another crystal's structure, with its cell estimated from like compounds, by learned potentials and a fit to DFT's volumes"}, "values": {"mean_charges_e": {"Fr": 0.6, "Sb": -1.81}, "mean_basin_volumes_Å3": {"Fr": 50.8, "Sb": 70.2}}, "ground_state": {"method": "r²SCAN+rVV10", "program": "our DFT code", "energy_above_hull_meV_per_atom": 12, "magnetic_order": "none"}, "notes_on_the_results": {"notes": ["The basins leave out 2% of the cell, where the density is under 0.001 electrons per bohr³.", "The remaining notes are on the crystal's structure and ground state.", "The crystal lies 12 meV per atom above another structure of this formula, one built by analogy with a form of Cs₃Sb, in space group Fm-3m.", "The ground state's bands, in r²SCAN+rVV10, touch or overlap only slightly, and that functional can close a real gap.", "Spin–orbit coupling takes the ground state's density of states at the Fermi level from 0.07 to 0.23 per eV per atom."]}, "run_times": {"this_property": ["Our DFT code, r²SCAN+rVV10 single point with Bader charges (8 atoms, 320 k-points): 62 s on 4 vCPUs (Intel Xeon)."]}}